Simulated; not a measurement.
{"material": "I4₁/a HfGeO₄(001) on R-3c MgCO₃(10-14)", "family": "junctions of semiconductors and insulators", "design": {"substrate": "MgCO3", "film": "HfGeO4", "fit": 1}, "method": "One abrupt interface between two stoichiometric slabs in vacuum, at 0 K, with the film strained to the substrate. Indices are on the axes of each space group's standard setting. Each crystal was relaxed beforehand in r²SCAN+rVV10 in VASP. The learned potential PET-MAD ranked its faces and endings, and with D3 chose the arrangement, and but for magnetic metals and some other magnets set the film's thinning and inner displacements and each slab's far face, which DFT holds as they are. r²SCAN+rVV10 in our DFT code (PAW, 480 eV, dipole correction) relaxed up to 6 Å on each side of the interface, and the same atoms of each slab alone, for up to three pairs of endings. The values are those of the pair with the highest work of separation less the cost of its two cuts, which is the potential's less what the bare slabs gain in DFT. Band edges are those of the unstrained bulk crystals in HSE06, plus any spin–orbit shift from r²SCAN in VASP, lined up by the atoms' potentials in each slab's middle, and followed to the interface along any field there.", "check_against_measurements": {"summary": "The valence offsets were compared with published measurements on 103 pairs, whatever face was measured, and the conduction offsets on 40, many of them derived from measured gaps. They were 0.91 and 0.93 eV off (root mean square). Half of the valence offsets were within 0.38 eV, but 19 missed by over 1 eV, and the worst by 3.9 eV. Sorted afterwards, those with a face that is said to be made neutral by a partly filled plane, or with a warning of a field, did no better than predicting no change, and those with a gap of over 6 eV were about 1.2 eV off. The work and the dipole are unchecked. About a fifth of the library was added after this comparison: most of its magnets, ordered alloys and semimetals, every crystal of over 24 atoms, and those with Pr, Nd or a noble gas.", "properties": {"valence offset": {"bar": "missed, with a mean error in a change of 0.92 eV, against a bar of 0.35 and 1.76 for predicting no change", "least_change_taken_as_resolved": "0.95 eV"}, "conduction offset": {"bar": "missed, with a mean error in a change of 0.70 eV, against a bar of 0.35 and 1.42 for predicting no change", "least_change_taken_as_resolved": "0.95 eV"}}}, "known_limit": "Our DFT code often warns that a k-mesh, which is shifted off Γ, lacks the crystal's symmetry. For 107 bulk crystals with that warning, the HSE06 gaps were within 0.1 eV of VASP's. Its effect on the slabs is untested.", "warnings": ["Nothing tests how far the two crystals would react in time, or whether this interface could be grown. Other faces, endings or oxygen contents can give very different values."], "substrate": {"formula": "MgCO3", "space_group": "R-3c", "lattice_lengths_A": [4.619, 4.619, 14.78], "face": "(10-14)", "cells_in_the_ending": 1, "outer_planes_before_relaxing": "O₂, Mg₂C₂O₂ at 0.8 Å, O₂ at 1.5 Å, O₂ at 2.7 Å", "on_the_relaxed_bare_face": "each element's outermost atom lies at a depth of 0.0 Å for O, 0.7 Å for C and 0.8 Å for Mg", "hse06_gap_eV": 7.15, "r2scan_rvv10_gap_without_spin_orbit_coupling_eV": 5.78, "spin_orbit_coupling_included": false, "bare_ionisation_energy_eV": 8.59, "bare_electron_affinity_eV": 1.44}, "film": {"formula": "HfGeO4", "space_group": "I4_1/a", "lattice_lengths_A": [4.846, 4.846, 10.453], "face": "(001)", "cells_in_the_ending": 1, "outer_planes_before_relaxing": "O₂, HfGe at 0.9 Å, O₂ at 1.7 Å, O₂ at 2.6 Å", "on_the_relaxed_bare_face": "each element's outermost atom lies at a depth of 0.0 Å for O, 0.8 Å for Ge and 1.0 Å for Hf", "note": "The lattice lengths are the unstrained crystal's, and the bare levels the strained film's.", "hse06_gap_eV": 6.24, "r2scan_rvv10_gap_without_spin_orbit_coupling_eV": 5.04, "spin_orbit_coupling_included": true, "bare_ionisation_energy_eV": 8.96, "bare_electron_affinity_eV": 2.71}, "fit": "3 cells of HfGeO₄(001) on 2 of MgCO₃(10-14), with [100] along [1-210], in 67.1 Å² and 266 atoms; the film is strained by −0.1% and −4.7% in the plane and +2.4% along its normal", "values": {"valence_offset_eV": -0.24, "conduction_offset_eV": -1.15, "work_of_separation_J_per_m2": 0.37, "shortest_distance_across_A": 2.15, "interface_dipole_eV": 0.12, "alignment": "staggered (type II), with the lower conduction edge in HfGeO₄ and the higher valence edge in MgCO₃"}, "standard_errors": {}, "definitions": {"valence_offset_eV": "The film's valence edge less the substrate's.", "conduction_offset_eV": "The film's conduction edge less the substrate's.", "work_of_separation_J_per_m2": "The energy to part the interface into two relaxed slabs, with the film still strained.", "shortest_distance_across_A": "The shortest distance between an atom of the substrate and one of the film.", "interface_dipole_eV": "How far joining raises the film's levels against the substrate's, from where a common vacuum level puts them."}, "search": ["the learned potential PET-MAD, with D3's dispersion, relaxed 32 placings, and has a work of separation of 0.29 J/m² for this one", "MgCO₃ ends, before relaxing and in one cell of its face, in O₂, Mg₂C₂O₂ at 0.8 Å, O₂ at 1.5 Å, O₂ at 2.7 Å", "HfGeO₄ ends, before relaxing and in one cell of its face, in O₂, HfGe at 0.9 Å, O₂ at 1.7 Å, O₂ at 2.6 Å"], "other_endings": [], "bonding": "shortest distance across 2.15 Å (O–Mg, the film's atom first); contacts within 1.17 times their covalent radii and 0.7 Å of both atoms' shortest: O–Mg 1.5 per nm² at 2.15 Å, Hf–O 1.5 per nm² at 2.29 Å", "structure": {"cell_A": [[4.619, 0.0, 0.0], [0.0, 14.522, 0.0], [0.0, 0.0, 51.2]], "symbols": "O O Mg Mg C C O O O O O O Mg Mg C C O O O O O O Mg Mg C C O O O O O O Mg Mg C C O O O O O O Mg Mg C C O O O O O O Mg Mg C C O O O O O O Mg Mg C C O O O O O O Mg Mg C C O O O O O O Mg Mg C C O O O O O O Mg Mg C C O O O O O O Mg Mg C C O O O O O O Mg Mg C C O O O O O O Mg Mg C C O O O O O O Mg Mg C C O O O O O O Hf Ge O O O O Hf Ge O O O O Hf Ge O O O O Hf Ge O O O O Hf Ge O O O O Hf Ge O O O O Hf Ge O O O O Hf Ge O O O O Hf Ge O O O O Hf Ge O O O O Hf Ge O O O O Hf Ge O O O O Hf Ge O O O O Hf Ge O O O O Hf Ge O O O O Hf Ge O O O O Hf Ge O O O O Hf Ge O O O O Hf Ge O O O O Hf Ge O O O O Hf Ge O O", "substrate_atoms": 140, "positions_from_the_learned_potential_A": [[1.59, 5.14, 6.8], [3.02, 1.51, 6.8], [4.58, 0.52, 7.65], [0.04, 4.15, 7.65], [2.34, 2.32, 7.48], [2.27, 5.95, 7.48], [1.04, 2.32, 7.43], [3.57, 5.95, 7.43], [2.93, 3.18, 8.27], [1.68, 6.81, 8.27], [3.96, 0.83, 9.56], [0.65, 4.46, 9.56], [2.32, 3.46, 10.26], [2.29, 7.09, 10.26], [0.0, 5.28, 10.29], [4.62, 1.65, 10.29], [3.34, 5.28, 10.26], [1.28, 1.65, 10.26], [0.64, 6.1, 11.05], [3.98, 2.47, 11.05], [1.67, 3.76, 12.25], [2.95, 0.13, 12.25], [4.62, 6.4, 13.01], [4.62, 2.77, 13.01], [2.31, 0.95, 13.01], [2.31, 4.58, 13.01], [1.02, 0.95, 13.01], [3.6, 4.58, 13.01], [2.95, 1.77, 13.77], [1.67, 5.4, 13.77], [3.97, 6.7, 14.96], [0.64, 3.07, 14.96], [2.31, 2.08, 15.72], [2.31, 5.71, 15.72], [4.62, 3.89, 15.72], [4.62, 0.26, 15.72], [3.33, 3.89, 15.72], [1.29, 0.26, 15.72], [0.64, 4.71, 16.48], [3.97, 1.08, 16.48], [1.67, 2.38, 17.68], [2.95, 6.01, 17.68], [4.62, 5.01, 18.44], [4.62, 1.38, 18.44], [2.31, 6.83, 18.44], [2.31, 3.2, 18.44], [1.02, 6.83, 18.44], [3.6, 3.2, 18.44], [2.95, 0.39, 19.19], [1.67, 4.02, 19.19], [3.96, 5.36, 20.47], [0.64, 1.72, 20.36], [2.31, 0.68, 21.09], [2.3, 4.34, 21.2], [4.61, 2.52, 21.12], [4.6, 6.14, 21.28], [3.33, 2.53, 21.12], [1.27, 6.14, 21.27], [0.63, 3.33, 21.89], [3.96, 6.91, 22.08], [1.71, 0.94, 22.97], [2.88, 4.55, 23.28], [0.0, 3.51, 23.83], [0.07, 0.04, 23.65], [2.23, 5.28, 24.11], [2.29, 1.75, 23.8], [0.95, 5.34, 24.08], [3.58, 1.79, 23.82], [2.9, 5.99, 24.97], [1.58, 2.46, 24.57], [1.59, 12.4, 6.8], [3.02, 8.77, 6.8], [4.58, 7.78, 7.65], [0.04, 11.41, 7.65], [2.34, 9.58, 7.48], [2.27, 13.21, 7.48], [1.04, 9.58, 7.43], [3.57, 13.21, 7.43], [2.93, 10.44, 8.27], [1.68, 14.07, 8.27], [3.96, 8.09, 9.56], [0.65, 11.72, 9.56], [2.32, 10.72, 10.26], [2.29, 14.35, 10.26], [0.0, 12.54, 10.29], [4.62, 8.91, 10.29], [3.34, 12.54, 10.26], [1.28, 8.91, 10.26], [0.64, 13.36, 11.05], [3.98, 9.73, 11.05], [1.67, 11.02, 12.25], [2.95, 7.39, 12.25], [4.62, 13.66, 13.01], [4.62, 10.03, 13.01], [2.31, 8.21, 13.01], [2.31, 11.84, 13.01], [1.02, 8.21, 13.01], [3.6, 11.84, 13.01], [2.95, 9.03, 13.77], [1.67, 12.66, 13.77], [3.97, 13.96, 14.96], [0.64, 10.33, 14.96], [2.31, 9.34, 15.72], [2.31, 12.97, 15.72], [4.62, 11.15, 15.72], [4.62, 7.52, 15.72], [3.33, 11.15, 15.72], [1.29, 7.52, 15.72], [0.64, 11.97, 16.48], [3.97, 8.34, 16.48], [1.67, 9.64, 17.68], [2.95, 13.27, 17.68], [4.62, 12.28, 18.44], [4.62, 8.64, 18.44], [2.31, 14.09, 18.44], [2.31, 10.46, 18.44], [1.02, 14.09, 18.44], [3.6, 10.46, 18.44], [2.95, 7.65, 19.19], [1.67, 11.28, 19.19], [3.98, 12.54, 20.36], [0.64, 8.9, 20.45], [2.29, 7.93, 21.31], [2.32, 11.54, 21.18], [4.62, 9.73, 21.21], [0.01, 13.37, 21.08], [3.33, 9.72, 21.23], [1.29, 13.36, 21.11], [0.64, 10.57, 21.93], [3.99, 14.24, 21.77], [1.69, 8.18, 23.41], [3.01, 11.91, 23.07], [0.02, 11.03, 23.92], [4.52, 7.25, 24.19], [2.45, 12.81, 23.82], [2.3, 9.16, 24.03], [1.16, 12.82, 23.92], [3.59, 9.13, 24.12], [3.16, 13.64, 24.43], [1.66, 10.13, 24.51], [2.07, 11.75, 44.4], [4.08, 14.11, 44.4], [0.76, 12.93, 43.37], [3.07, 0.83, 43.65], [1.89, 14.49, 42.66], [4.26, 11.38, 42.66], [4.33, 13.77, 41.64], [1.82, 12.09, 41.64], [0.76, 0.83, 40.83], [3.07, 12.93, 40.75], [3.9, 11.63, 39.91], [2.25, 14.24, 39.91], [4.55, 14.21, 39.0], [1.59, 11.65, 39.0], [3.08, 0.83, 38.09], [0.76, 12.93, 38.13], [4.14, 12.1, 37.22], [2.01, 13.77, 37.22], [2.01, 11.34, 36.32], [4.14, 0.0, 36.32], [3.07, 12.93, 35.45], [0.77, 0.83, 35.41], [1.59, 14.07, 34.54], [4.56, 11.79, 34.54], [2.24, 11.79, 33.65], [3.9, 14.07, 33.65], [0.77, 12.93, 32.74], [3.07, 0.83, 32.78], [1.82, 14.52, 31.89], [4.32, 11.35, 31.88], [4.29, 13.78, 30.92], [1.85, 12.1, 30.91], [0.75, 0.86, 30.15], [3.08, 12.94, 29.96], [3.92, 11.59, 29.2], [2.16, 14.24, 29.22], [4.34, 13.99, 28.15], [1.66, 11.74, 28.1], [2.99, 0.82, 27.48], [0.7, 12.89, 27.15], [4.26, 11.72, 26.3], [1.74, 14.13, 26.48], [2.07, 6.91, 44.4], [4.08, 9.27, 44.4], [0.76, 8.09, 43.37], [3.07, 10.51, 43.65], [1.89, 9.65, 42.66], [4.26, 6.54, 42.66], [4.33, 8.93, 41.64], [1.82, 7.25, 41.64], [0.76, 10.51, 40.83], [3.07, 8.09, 40.75], [3.9, 6.79, 39.91], [2.25, 9.4, 39.91], [4.55, 9.37, 39.0], [1.59, 6.81, 39.0], [3.08, 10.51, 38.09], [0.76, 8.09, 38.13], [4.14, 7.26, 37.22], [2.01, 8.93, 37.22], [2.01, 6.5, 36.32], [4.14, 9.68, 36.32], [3.07, 8.09, 35.45], [0.77, 10.51, 35.41], [1.59, 9.23, 34.54], [4.56, 6.95, 34.54], [2.24, 6.95, 33.65], [3.9, 9.23, 33.65], [0.77, 8.09, 32.74], [3.07, 10.51, 32.78], [1.84, 9.67, 31.89], [4.3, 6.52, 31.86], [4.33, 8.92, 30.96], [1.84, 7.24, 30.94], [0.78, 10.5, 30.13], [3.11, 8.06, 30.05], [3.95, 6.84, 29.13], [2.31, 9.42, 29.27], [0.02, 9.36, 28.24], [1.66, 6.77, 28.25], [3.11, 10.47, 27.48], [0.86, 8.08, 27.37], [4.46, 7.13, 26.34], [2.21, 8.92, 26.66], [2.07, 2.07, 44.4], [4.08, 4.43, 44.4], [0.76, 3.25, 43.37], [3.07, 5.67, 43.65], [1.89, 4.81, 42.66], [4.26, 1.7, 42.66], [4.33, 4.09, 41.64], [1.82, 2.41, 41.64], [0.76, 5.67, 40.83], [3.07, 3.25, 40.75], [3.9, 1.95, 39.91], [2.25, 4.55, 39.91], [4.55, 4.53, 39.0], [1.59, 1.97, 39.0], [3.08, 5.67, 38.09], [0.76, 3.25, 38.13], [4.14, 2.42, 37.22], [2.01, 4.08, 37.22], [2.01, 1.66, 36.32], [4.14, 4.84, 36.32], [3.07, 3.25, 35.45], [0.77, 5.67, 35.41], [1.59, 4.39, 34.54], [4.56, 2.11, 34.54], [2.24, 2.11, 33.65], [3.9, 4.39, 33.65], [0.77, 3.25, 32.74], [3.07, 5.67, 32.78], [1.83, 4.83, 31.88], [4.31, 1.68, 31.89], [4.32, 4.08, 30.92], [1.84, 2.41, 30.98], [0.77, 5.67, 30.07], [3.05, 3.26, 30.04], [3.84, 1.9, 29.25], [2.23, 4.55, 29.21], [4.48, 4.52, 28.15], [1.54, 2.0, 28.29], [3.08, 5.7, 27.26], [0.72, 3.22, 27.31], [4.13, 2.22, 26.52], [1.93, 4.22, 26.56]], "relaxed_positions_A": [[1.59, 5.14, 6.8], [3.02, 1.51, 6.8], [4.58, 0.52, 7.65], [0.04, 4.15, 7.65], [2.34, 2.32, 7.48], [2.27, 5.95, 7.48], [1.04, 2.32, 7.43], [3.57, 5.95, 7.43], [2.93, 3.18, 8.27], [1.68, 6.81, 8.27], [3.96, 0.83, 9.56], [0.65, 4.46, 9.56], [2.32, 3.46, 10.26], [2.29, 7.09, 10.26], [0.0, 5.28, 10.29], [4.62, 1.65, 10.29], [3.34, 5.28, 10.26], [1.28, 1.65, 10.26], [0.64, 6.1, 11.05], [3.98, 2.47, 11.05], [1.67, 3.76, 12.25], [2.95, 0.13, 12.25], [4.62, 6.4, 13.01], [4.62, 2.77, 13.01], [2.31, 0.95, 13.01], [2.31, 4.58, 13.01], [1.02, 0.95, 13.01], [3.6, 4.58, 13.01], [2.95, 1.77, 13.77], [1.67, 5.4, 13.77], [3.97, 6.7, 14.96], [0.64, 3.07, 14.96], [2.31, 2.08, 15.72], [2.31, 5.71, 15.72], [4.62, 3.89, 15.72], [4.62, 0.26, 15.72], [3.33, 3.89, 15.72], [1.29, 0.26, 15.72], [0.64, 4.71, 16.48], [3.97, 1.08, 16.48], [1.67, 2.38, 17.68], [2.95, 6.01, 17.68], [4.62, 5.01, 18.44], [4.62, 1.38, 18.44], [2.31, 6.83, 18.44], [2.31, 3.2, 18.44], [1.02, 6.83, 18.44], [3.6, 3.2, 18.44], [2.95, 0.39, 19.19], [1.67, 4.02, 19.19], [3.96, 5.37, 20.48], [0.64, 1.72, 20.36], [2.31, 0.69, 21.08], [2.3, 4.35, 21.18], [4.62, 2.53, 21.11], [4.6, 6.15, 21.28], [3.33, 2.54, 21.12], [1.27, 6.15, 21.27], [0.64, 3.34, 21.88], [3.96, 6.92, 22.08], [1.7, 0.96, 22.96], [2.86, 4.54, 23.26], [-0.0, 3.52, 23.8], [0.08, 0.05, 23.64], [2.22, 5.27, 24.1], [2.29, 1.75, 23.8], [0.95, 5.34, 24.06], [3.58, 1.8, 23.8], [2.89, 5.96, 24.96], [1.58, 2.45, 24.57], [1.59, 12.4, 6.8], [3.02, 8.77, 6.8], [4.58, 7.78, 7.65], [0.04, 11.41, 7.65], [2.34, 9.58, 7.48], [2.27, 13.21, 7.48], [1.04, 9.58, 7.43], [3.57, 13.21, 7.43], [2.93, 10.44, 8.27], [1.68, 14.07, 8.27], [3.96, 8.09, 9.56], [0.65, 11.72, 9.56], [2.32, 10.72, 10.26], [2.29, 14.35, 10.26], [0.0, 12.54, 10.29], [4.62, 8.91, 10.29], [3.34, 12.54, 10.26], [1.28, 8.91, 10.26], [0.64, 13.36, 11.05], [3.98, 9.73, 11.05], [1.67, 11.02, 12.25], [2.95, 7.39, 12.25], [4.62, 13.66, 13.01], [4.62, 10.03, 13.01], [2.31, 8.21, 13.01], [2.31, 11.84, 13.01], [1.02, 8.21, 13.01], [3.6, 11.84, 13.01], [2.95, 9.03, 13.77], [1.67, 12.66, 13.77], [3.97, 13.96, 14.96], [0.64, 10.33, 14.96], [2.31, 9.34, 15.72], [2.31, 12.97, 15.72], [4.62, 11.15, 15.72], [4.62, 7.52, 15.72], [3.33, 11.15, 15.72], [1.29, 7.52, 15.72], [0.64, 11.97, 16.48], [3.97, 8.34, 16.48], [1.67, 9.64, 17.68], [2.95, 13.27, 17.68], [4.62, 12.28, 18.44], [4.62, 8.64, 18.44], [2.31, 14.09, 18.44], [2.31, 10.46, 18.44], [1.02, 14.09, 18.44], [3.6, 10.46, 18.44], [2.95, 7.65, 19.19], [1.67, 11.28, 19.19], [3.99, 12.54, 20.36], [0.64, 8.9, 20.46], [2.3, 7.94, 21.3], [2.32, 11.55, 21.17], [4.62, 9.74, 21.22], [0.01, 13.38, 21.08], [3.34, 9.72, 21.25], [1.3, 13.36, 21.11], [0.65, 10.57, 21.94], [3.99, 14.24, 21.77], [1.7, 8.21, 23.43], [3.02, 11.94, 23.08], [0.03, 11.04, 23.91], [4.52, 7.25, 24.17], [2.45, 12.83, 23.83], [2.31, 9.19, 24.05], [1.15, 12.83, 23.93], [3.61, 9.15, 24.14], [3.17, 13.66, 24.43], [1.68, 10.17, 24.54], [2.02, 11.76, 44.36], [4.03, 14.12, 44.36], [0.71, 12.94, 43.34], [3.02, 0.84, 43.62], [1.84, 14.49, 42.63], [4.21, 11.38, 42.62], [4.28, 13.78, 41.6], [1.77, 12.1, 41.6], [0.71, 0.84, 40.79], [3.02, 12.94, 40.72], [3.85, 11.64, 39.88], [2.2, 14.24, 39.88], [4.5, 14.22, 38.97], [1.54, 11.66, 38.97], [3.03, 0.84, 38.06], [0.71, 12.94, 38.1], [4.09, 12.11, 37.19], [1.96, 13.77, 37.19], [1.96, 11.35, 36.29], [4.09, 0.01, 36.29], [3.02, 12.94, 35.42], [0.72, 0.84, 35.38], [1.54, 14.08, 34.51], [4.5, 11.8, 34.51], [2.19, 11.8, 33.62], [3.85, 14.08, 33.62], [0.72, 12.94, 32.71], [3.02, 0.84, 32.75], [1.77, 14.52, 31.86], [4.27, 11.35, 31.85], [4.24, 13.78, 30.89], [1.8, 12.1, 30.87], [0.7, 0.87, 30.11], [3.03, 12.95, 29.92], [3.86, 11.59, 29.16], [2.1, 14.25, 29.19], [4.28, 13.98, 28.12], [1.6, 11.74, 28.06], [2.94, 0.83, 27.44], [0.64, 12.89, 27.12], [4.22, 11.72, 26.26], [1.67, 14.14, 26.45], [2.02, 6.92, 44.36], [4.03, 9.28, 44.36], [0.71, 8.1, 43.34], [3.02, 10.52, 43.62], [1.84, 9.65, 42.63], [4.21, 6.54, 42.62], [4.28, 8.94, 41.6], [1.77, 7.26, 41.6], [0.71, 10.52, 40.79], [3.02, 8.1, 40.72], [3.85, 6.8, 39.88], [2.2, 9.4, 39.88], [4.5, 9.38, 38.97], [1.54, 6.82, 38.97], [3.03, 10.52, 38.06], [0.71, 8.1, 38.1], [4.09, 7.27, 37.19], [1.96, 8.93, 37.19], [1.96, 6.51, 36.29], [4.09, 9.69, 36.29], [3.02, 8.1, 35.42], [0.72, 10.52, 35.38], [1.54, 9.23, 34.51], [4.5, 6.96, 34.51], [2.19, 6.96, 33.62], [3.85, 9.24, 33.62], [0.72, 8.1, 32.71], [3.02, 10.52, 32.75], [1.79, 9.67, 31.86], [4.25, 6.52, 31.83], [4.28, 8.93, 30.93], [1.8, 7.25, 30.92], [0.73, 10.51, 30.09], [3.05, 8.07, 30.02], [3.9, 6.85, 29.11], [2.25, 9.42, 29.23], [-0.03, 9.37, 28.21], [1.6, 6.77, 28.25], [3.05, 10.47, 27.42], [0.81, 8.07, 27.36], [4.42, 7.13, 26.32], [2.16, 8.88, 26.64], [2.02, 2.08, 44.36], [4.03, 4.44, 44.36], [0.71, 3.26, 43.34], [3.02, 5.68, 43.62], [1.84, 4.81, 42.63], [4.21, 1.7, 42.62], [4.28, 4.1, 41.6], [1.77, 2.42, 41.6], [0.71, 5.68, 40.79], [3.02, 3.26, 40.72], [3.85, 1.95, 39.88], [2.2, 4.56, 39.88], [4.5, 4.54, 38.97], [1.54, 1.97, 38.97], [3.03, 5.68, 38.06], [0.71, 3.26, 38.1], [4.09, 2.43, 37.19], [1.96, 4.09, 37.19], [1.96, 1.67, 36.29], [4.09, 4.85, 36.29], [3.02, 3.26, 35.42], [0.72, 5.68, 35.38], [1.54, 4.39, 34.51], [4.5, 2.12, 34.51], [2.19, 2.11, 33.62], [3.85, 4.39, 33.62], [0.72, 3.26, 32.71], [3.02, 5.68, 32.75], [1.78, 4.84, 31.85], [4.26, 1.68, 31.86], [4.27, 4.08, 30.89], [1.79, 2.41, 30.96], [0.72, 5.67, 30.04], [3.0, 3.26, 30.0], [3.79, 1.9, 29.22], [2.18, 4.56, 29.19], [4.42, 4.52, 28.13], [1.49, 2.01, 28.27], [3.03, 5.72, 27.24], [0.67, 3.23, 27.29], [4.08, 2.23, 26.5], [1.88, 4.24, 26.54]], "largest_force_eV_per_A": 0.233}, "run_times": ["structure search with the learned potential PET-MAD and D3 (266 atoms): 1,227 s on 16 vCPUs (AMD EPYC).", "r²SCAN+rVV10 potentials and edges of a bulk crystal in our DFT code, 2 runs (10 to 12 atoms): 5 to 6 s each on 16 vCPUs (AMD EPYC).", "HSE06 band edges of a bulk crystal in our DFT code, 2 runs (10 to 12 atoms): 7 to 11 s each on 16 vCPUs (AMD EPYC).", "r²SCAN+rVV10 relaxation of a slab in our DFT code, 4 runs (126 to 266 atoms): 142 to 3,418 s each on 16 vCPUs (AMD EPYC, Intel Xeon).", "r²SCAN+rVV10 single point of a slab in our DFT code, 3 runs (126 to 266 atoms): 82 to 364 s each on 16 vCPUs (AMD EPYC, Intel Xeon)."]}